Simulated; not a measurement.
{"reaction": "SiH(N(CH3)2)3 + HCOOH → Si(N(CH3)2)3(OCHO) + H2", "what": "Protolysis in the gas: the HCOO of HCOOH takes the place of H on Si, and that leaves with its H.", "about": "One reaction of two uncharged molecules in the gas. The first is a precursor for atomic layer or chemical vapour deposition, a fragment of one or the product of its earlier exchanges, and the other a co-reactant, etchant, by-product or radical that it may meet. Such reactions run where doses overlap, and are only analogues of those on a surface. The reaction was listed by rule, so the same pair may react faster in another way, and its molecules may never have been made. Each is taken as a monomer, though some, such as BH3 and many of Al's, dimerise. Formulas show which atoms are joined, and no multiple bonds.", "method": {"program": "PySCF 2.15.1, in Gaussian basis sets with density fitting. Elements beyond Kr have scalar-relativistic core potentials, and lighter ones no relativity.", "search": "The learned potential OrbMol-v2 searched each molecule's shapes, conformers and spins. It sought the path from random guesses with the bonds half made, and by drawing the free molecules together, and followed each saddle down on both sides. Isomers of one complex are taken to interconvert freely.", "structures": "The lowest few forms of each molecule and the lowest path's saddles were relaxed in ωB97X-D3(BJ), in def2-TZVP with def2-SVP on C and H. So were that path's intermediates, and the reactants' complex and the deepest one where the potential binds them by over 34 kJ/mol, in one whole spin. That functional also gave the harmonic vibrations (by finite differences), the dipoles, the Mayer bond orders and the Hirshfeld charges, whose free atoms are spherical, spin-restricted Hartree–Fock ones.", "energies": "Single points on those structures in def2-TZVPD, with no counterpoise correction. ωB97M-V is the main method, and each molecule has the spin that is lowest in it. Open shells are unrestricted, and so is a singlet saddle, pair's complex or molecule with a partly filled d shell, where ωB97X-D3(BJ) finds that lower. Those states were tested for stability only in that functional, from which the others start. The d⁰ molecules of Cr, Ru and Os were tested too, unless a doubt says otherwise, but are taken as open shells only where all four functionals prefer that by 8 kJ/mol or more, since exact exchange favours it. Other singlet molecules are restricted and untested. r²SCAN has no exact exchange, and usually puts barriers too low. Spin–orbit coupling is left out, but for the levels of free O, OH and halogen atoms, which are from separate first-order PBE0 runs in our DFT code.", "thermal_terms": "Ideal gases at 1 bar, of rigid rotors with unscaled harmonic vibrations, each in one conformer. The entropy of modes under about 100 cm⁻¹ is damped by Grimme's formula. All the methods share these terms.", "rates": "Transition-state theory from the free reactants over each saddle, with Eckart's tunnelling. That is in series with their meeting, as hard spheres 5 Å across, and with the products' parting, by detailed balance with such a meeting (or for a single product, with its falling apart at kT/h). They're forward rates, in the limit of high pressure, with any complex in a steady state. An error of 10 kJ/mol changes one eightfold at 300 °C. The shared entropies' error can be tenfold too, and isn't in the spread."}, "known_errors": ["Against measurements on small molecules, ωB97M-V missed three of our five marks. Its reaction enthalpies are off by 7 kJ/mol on average (8%) in 27 cases with no transition metal, which passed, and by 20 (24%) in 14 with one, which missed. Its 16 rates of abstraction are off threefold on average, which passed. Its 12 other rates are off twentyfold, and their changes between like cases by 106%, which missed. The worst are its only two of transition metals: Ti(NMe2)4 with NH3 is ten million times too slow, for no known reason, and Fe(CO)4 with H2, which changes spin, 20,000 times too fast. Its 20 activation energies are off by 7 kJ/mol (42%), which missed. In that order CCSD(T), which lacks that Ti case, is off by 6%, 16%, elevenfold, eightfold and 21%. Four more cases have no calculated rate. Nearly all the rates are of silanes and germanes, and none is of Mo, W, Ru, Rh or Ir, nor of an exchange between centres, a silylation, an addition to an oxo or a transfer of O.", "In 47 random cases with a rate, most of them small, a separate search from other random starts gave one over ten times higher in 1 (2%), by 300,000 times, and over ten times lower in 2.", "DFT refines only the potential's lowest saddle for a stage, unless that fails. "], "molecules": {"SiH(N(CH3)2)3": {"spin": "singlet", "reacting_bonds": ["Si–H 1.49 Å, order 0.97"], "charges_e": ["Si +0.41"], "dipole_D": 1.03, "symmetry_number": 3}, "HCOOH": {"spin": "singlet", "reacting_bonds": ["H–O 0.97 Å, order 0.95"], "dipole_D": 1.52, "symmetry_number": 1}, "Si(N(CH3)2)3(OCHO)": {"spin": "singlet", "reacting_bonds": ["Si–O 1.71 Å, order 0.96; summed over that group's 2 donor atoms, 1.01"], "charges_e": ["Si +0.50"], "dipole_D": 2.03, "symmetry_number": 1}, "H2": {"spin": "singlet", "reacting_bonds": ["H–H 0.76 Å, order 1.00"], "dipole_D": 0.0, "symmetry_number": 2}}, "reaction_enthalpy_at_298_K_kJ_mol": {"ωB97M-V": -108.2, "PW6B95-D3(BJ)": -106.4, "PBE0-D3(BJ)": -97.8, "r²SCAN-D4": -110.4, "range": "12.6 kJ/mol, 12% of their mean size", "signs": "agree"}, "of_which_zero_point_kJ_mol": -17.8, "reaction_entropy_at_298_K_J_mol_K": -49.4, "ωB97M-V_reaction_free_energy_at_1_bar_kJ_mol": {"100 °C": -89.6, "200 °C": -84.8, "300 °C": -80.4, "400 °C": -76.3}, "paths": [{"whole_spin": "singlet", "tries": 224, "path": "The lowest found. A lower one may exist.", "stages": [{"saddle_between": "the reactants' complex and the products' complex, by descents on the potential, whose saddle is like this one", "imaginary_mode_cm-1": "412i", "enthalpy_over_the_free_reactants_at_298_K_kJ_mol": {"ωB97M-V": 105.2, "PW6B95-D3(BJ)": 102.1, "PBE0-D3(BJ)": 98.2, "r²SCAN-D4": 88.1, "range": "17.1 kJ/mol, 17% of their mean size", "signs": "agree"}, "of_which_zero_point_kJ_mol": 1.0, "entropy_at_298_K_J_mol_K": -191.0, "parting": ["Si–H 1.64 Å, order 0.54", "H–O 1.10 Å, order 0.62"], "forming": ["Si–O 1.98 Å, order 0.56; summed over that group's 2 donor atoms, 0.59", "H–H 1.13 Å, order 0.32"], "charge_on_the_first_reactants_atoms_e": -0.11, "structure_Å": "C 0.00 0.00 0.00; H 1.09 0.14 -0.08; H -0.33 -0.57 -0.89; H -0.20 -0.64 0.88; N -0.67 1.28 0.11; C -2.11 1.14 0.08; H -2.61 2.11 0.08; H -2.45 0.58 -0.82; H -2.48 0.58 0.97; Si 0.16 2.80 -0.16; H 0.55 4.39 -0.22; N 1.66 2.46 0.62; C 1.75 1.82 1.92; H 0.80 1.35 2.18; H 2.00 2.55 2.72; H 2.54 1.04 1.94; C 2.85 3.20 0.27; H 2.75 3.61 -0.75; H 3.74 2.55 0.28; H 3.05 4.05 0.96; N -0.05 3.01 -1.87; C 0.32 4.18 -2.64; H 0.63 5.00 -1.99; H -0.52 4.52 -3.26; H 1.16 3.96 -3.33; C -0.49 1.95 -2.76; H -0.77 1.05 -2.20; H 0.31 1.66 -3.47; H -1.36 2.27 -3.36; O -1.08 3.50 1.22; C -0.77 4.46 1.95; H -1.43 4.72 2.80; O 0.27 5.19 1.80; H 0.60 4.87 0.80"}], "lowest_complexes_found": [{"what": "the reactants' complex", "enthalpy_over_the_free_reactants_at_298_K_kJ_mol": {"ωB97M-V": -41.3, "PW6B95-D3(BJ)": -41.0, "PBE0-D3(BJ)": -42.8, "r²SCAN-D4": -45.3, "range": "4.3 kJ/mol, 10% of their mean size", "signs": "agree"}, "entropy_at_298_K_J_mol_K": -165.2, "parting": ["Si–H 1.49 Å, order 0.98", "H–O 1.01 Å, order 0.86"], "forming": ["Si–O 3.57 Å, order 0.00", "H–H 3.04 Å, order 0.00"], "charge_on_the_first_reactants_atoms_e": 0.1}]}], "rates": {"°C": [100, 200, 300, 400], "log10_rate_constant_cm3_per_molecule_and_s": {"ωB97M-V": [-31.1, -27.8, -25.7, -24.1], "PW6B95-D3(BJ)": [-30.7, -27.5, -25.4, -23.9], "PBE0-D3(BJ)": [-30.1, -27.0, -25.0, -23.6], "r²SCAN-D4": [-28.7, -25.9, -24.1, -22.8], "range": [2.4, 1.9, 1.6, 1.3]}, "ωB97M-V_log10_chance_per_collision": [-21.7, -18.4, -16.3, -14.8], "ωB97M-V_limited_at_300_°C_by": "a saddle", "ωB97M-V_tunnelling_factor_at_the_highest_saddle": [1.1, 1.1, 1.0, 1.0]}, "run_times": ["search over shapes, conformers and spins, with the learned potential OrbMol-v2, 2 runs (29 to 32 atoms): 83 to 157 s each on 16 vCPUs (AMD EPYC, Intel Xeon).", "ωB97X-D3(BJ) relaxations and vibrations, and single points in four functionals, in PySCF, 2 runs (29 to 32 atoms): 1,733 to 7,799 s each on 16 vCPUs (AMD EPYC, Intel Xeon).", "search over shapes, conformers and spins, with the learned potential OrbMol-v2, 2 runs (2 to 5 atoms): 12 to 21 s each on 4 vCPUs (AMD EPYC, Intel Xeon).", "ωB97X-D3(BJ) relaxations and vibrations, and single points in four functionals, in PySCF, 2 runs (2 to 5 atoms): 8 to 63 s each on 4 vCPUs (AMD EPYC).", "search for a reaction's path, with the learned potential OrbMol-v2, 2 runs (34 atoms): 2,000 to 2,154 s each on 16 vCPUs (Intel Xeon).", "ωB97X-D3(BJ) saddle search and vibrations, and single points in four functionals, in PySCF (34 atoms): 5,330 s on 16 vCPUs (AMD EPYC).", "ωB97X-D3(BJ) relaxation of a complex, its vibrations, and single points in four functionals, in PySCF (34 atoms): 4,975 s on 16 vCPUs (AMD EPYC)."]}